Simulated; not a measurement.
{"material": "amorphous Si₆₇Ta₂₆Sc₇ oxide", "family": "silicate, aluminate and oxynitride glasses", "design": {"Al": 0, "Mg": 0, "Sr": 0, "La": 0, "Y": 0, "Sc": 7, "Ta": 26, "Ti": 0, "nitrogen": 0}, "nominal_atomic_percent": {"Si": 21.65, "Ta": 8.4, "Sc": 2.26, "O": 67.69}, "method": "One small cell of this glass, which a learned potential quenched from the melt. r²SCAN in the DFT code relaxed the atoms without spin, in a cell whose volume the potential had set, and HSE06 was run on the result. A gap lies between a cell's highest filled and lowest empty levels at Γ, so tail and defect states count. The formation energy is from the elements' crystals and O₂ and N₂ molecules, with no correction. The quench is many orders of magnitude faster than any real melt's, and the glass has no hydrogen or pores, so a deposited film may be denser or lighter. This composition may crystallise or unmix when it is really melted.", "check_against_measurements": "None of these values has been checked against measurements.", "atoms_in_the_cell": {"O": 52, "Sc": 2, "Si": 17, "Ta": 6}, "shows_crystalline_order": false, "formation_energy_ev_per_atom": -2.986, "r2scan_gap_ev": 4.383, "hse06_gap_ev": 5.505, "relaxation": {"converged": true, "steps": 11, "energy_change_ev": -0.164, "largest_force_left_ev_per_angstrom": 0.017}, "structure_from_the_learned_potential": {"cubic_cell_side_angstrom": 10.634, "positions_angstrom": {"O": [[8.618, 0.035, 10.411], [9.039, 5.962, 0.31], [0.802, 1.349, 0.37], [1.439, 6.624, 0.058], [10.458, 2.562, 2.697], [9.462, 7.616, 3.792], [2.917, 8.108, 6.282], [8.844, 8.168, 9.387], [0.388, 4.748, 7.235], [6.402, 1.28, 0.631], [2.703, 3.351, 3.085], [1.797, 4.818, 5.024], [7.492, 0.431, 6.985], [5.497, 4.281, 6.193], [8.816, 5.792, 8.2], [6.769, 6.505, 9.767], [8.434, 0.916, 2.278], [9.065, 5.238, 2.815], [10.167, 7.067, 6.307], [3.318, 9.598, 4.214], [2.865, 3.811, 7.269], [7.115, 7.576, 2.047], [3.401, 2.052, 0.696], [4.869, 1.796, 8.92], [10.133, 0.502, 7.076], [8.988, 4.85, 5.607], [1.17, 4.081, 0.861], [2.159, 8.896, 1.921], [2.053, 0.009, 6.321], [4.231, 5.254, 4.093], [8.128, 3.106, 3.777], [9.172, 1.026, 4.774], [0.798, 8.884, 4.91], [6.843, 5.383, 4.24], [5.333, 6.942, 5.74], [8.892, 9.25, 5.733], [2.216, 5.8, 2.492], [3.625, 5.144, 0.239], [1.029, 2.446, 6.079], [5.524, 10.145, 9.419], [8.633, 2.711, 0.366], [9.69, 8.615, 1.143], [2.085, 0.72, 2.814], [5.142, 9.305, 6.897], [4.35, 10.378, 1.779], [0.405, 9.697, 9.764], [2.832, 10.389, 10.027], [1.435, 1.339, 8.473], [4.337, 6.982, 8.122], [4.223, 7.732, 0.019], [5.2, 4.451, 8.881], [4.973, 1.613, 6.525]], "Sc": [[9.737, 4.06, 1.181], [2.357, 8.391, 0.1]], "Si": [[8.034, 1.247, 0.726], [8.272, 4.665, 4.162], [9.718, 5.628, 6.849], [1.003, 1.069, 6.933], [2.74, 4.842, 3.691], [9.125, 1.865, 3.394], [9.513, 9.324, 10.329], [4.441, 7.831, 6.751], [5.472, 5.47, 5.079], [2.266, 9.311, 5.41], [1.36, 0.438, 9.806], [2.15, 5.446, 0.872], [8.379, 6.599, 9.545], [3.015, 10.006, 2.672], [1.504, 3.971, 6.379], [8.879, 0.174, 6.12], [10.0, 8.204, 5.18]], "Ta": [[4.884, 6.234, 9.772], [1.825, 2.258, 1.779], [8.792, 7.179, 2.067], [4.674, 0.692, 0.122], [4.622, 3.274, 7.568], [5.721, 0.281, 7.676]]}}, "structure_relaxed_by_dft": {"cubic_cell_side_angstrom": 10.634, "positions_angstrom": {"O": [[8.626, 0.043, 10.433], [9.068, 5.966, 0.303], [0.817, 1.387, 0.345], [1.418, 6.638, 0.096], [10.428, 2.563, 2.686], [9.438, 7.583, 3.842], [2.913, 8.107, 6.28], [8.854, 8.172, 9.408], [0.347, 4.724, 7.243], [6.41, 1.282, 0.642], [2.682, 3.345, 3.108], [1.783, 4.822, 5.048], [7.534, 0.454, 7.01], [5.441, 4.344, 6.214], [8.791, 5.8, 8.208], [6.765, 6.523, 9.788], [8.408, 0.908, 2.304], [9.052, 5.2, 2.803], [10.189, 7.083, 6.365], [3.3, 9.548, 4.171], [2.829, 3.809, 7.298], [7.219, 7.522, 1.986], [3.431, 2.054, 0.724], [4.847, 1.752, 8.893], [10.166, 0.456, 7.06], [8.96, 4.905, 5.601], [1.193, 4.085, 0.871], [2.154, 8.857, 1.89], [2.086, 0.019, 6.273], [4.206, 5.274, 4.085], [8.117, 3.087, 3.838], [9.201, 1.004, 4.773], [0.782, 8.888, 4.922], [6.818, 5.374, 4.212], [5.337, 6.985, 5.691], [8.872, 9.234, 5.752], [2.181, 5.808, 2.521], [3.633, 5.206, 0.276], [1.02, 2.439, 6.074], [5.584, 10.157, 9.415], [8.63, 2.704, 0.385], [9.737, 8.632, 1.155], [2.106, 0.696, 2.761], [5.114, 9.322, 6.888], [4.337, 10.345, 1.726], [0.413, 9.709, 9.777], [2.839, 10.412, 10.037], [1.452, 1.314, 8.445], [4.36, 6.939, 8.083], [4.169, 7.763, 10.579], [5.149, 4.426, 8.925], [5.041, 1.652, 6.527]], "Sc": [[9.761, 4.036, 1.173], [2.282, 8.412, 0.055]], "Si": [[8.042, 1.247, 0.754], [8.257, 4.659, 4.155], [9.694, 5.636, 6.86], [1.022, 1.052, 6.912], [2.714, 4.838, 3.702], [9.113, 1.865, 3.406], [9.521, 9.33, 10.352], [4.444, 7.832, 6.735], [5.455, 5.492, 5.064], [2.266, 9.302, 5.389], [1.372, 0.454, 9.806], [2.144, 5.467, 0.899], [8.379, 6.606, 9.569], [3.01, 9.972, 2.629], [1.48, 3.962, 6.384], [8.888, 0.163, 6.12], [9.988, 8.193, 5.21]], "Ta": [[4.872, 6.269, 9.788], [1.874, 2.257, 1.76], [8.891, 7.159, 2.065], [4.71, 0.668, 0.102], [4.603, 3.307, 7.582], [5.737, 0.293, 7.65]]}}, "run_times": ["a learned potential's quench at 7 K/ps in LAMMPS, 4 melts to a run, 4 runs (396 to 402 atoms): 3,793 to 4,425 s each on 4 vCPUs (AMD EPYC).", "a learned potential's quench of 6 small cells in LAMMPS (77 atoms): 227 s on 4 vCPUs (AMD EPYC).", "r²SCAN relaxation, 6 runs (77 to 83 atoms): 67 to 107 s each on 16 vCPUs (AMD EPYC).", "r²SCAN single point, 6 runs (77 to 83 atoms): 5 to 15 s each on 16 vCPUs (AMD EPYC, Intel Xeon).", "HSE06 single point, 6 runs (77 to 83 atoms): 19 to 43 s each on 16 vCPUs (AMD EPYC, Intel Xeon)."]}